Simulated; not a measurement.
{"material": "P-6m2 NbN(10-10) on R-3c IrF₃(11-20)", "family": "metals on semiconductors and insulators", "design": {"substrate": "IrF3", "film": "NbN P-6m2", "fit": 1}, "method": "One abrupt interface between two stoichiometric slabs in vacuum, at 0 K, with the film strained to the substrate. Indices are on the axes of each space group's standard setting. Each crystal was relaxed beforehand in r²SCAN+rVV10 in VASP. The learned potential PET-MAD ranked its faces and endings, and with D3 chose the arrangement, and but for magnetic metals and some other magnets set the film's thinning and inner displacements and each slab's far face, which DFT holds as they are. r²SCAN+rVV10 in our DFT code (PAW, 480 eV, dipole correction) relaxed up to 6 Å on each side of the interface, and the same atoms of each slab alone, for up to three pairs of endings. The values are those of the pair with the highest work of separation less the cost of its two cuts, which is the potential's less what the bare slabs gain in DFT. Band edges are those of the unstrained bulk crystals in HSE06, plus any spin–orbit shift from r²SCAN in VASP, lined up by the atoms' potentials in each slab's middle, and followed to the interface along any field there.", "check_against_measurements": {"summary": "The barriers were compared with published measurements on 249 pairs, whatever face was measured and with a pair's two barriers related by its measured gap, and were 0.45 eV off for electrons and 0.53 for holes (root mean square), with the largest misses on wide gaps. Their differences between two substrates under one metal beat predicting none, though for electrons only narrowly without the gaps of over 5 eV, but those between two metals on one substrate didn't: they were 0.44 eV off against 0.38, though 70% of those measured at 0.2 eV or more had the right sign. The works were compared with those of 62 pairs, mostly from liquid drops on ceramics or glass and then raised by 28% (the median by which the solid metals' calculated surface energies exceed their liquids' measured surface tensions), and were 0.76 J/m² too high on average, most of all on nitrides, SiC and diamond, and their differences were worse than predicting none (1.04 against 0.54 J/m²). The dipole is unchecked. Where two metals' barriers were calculated to differ by 0.65 eV or more, the measured difference was typically a third of that, so a ranking of metals is the calculation's, and may not hold in real contacts. The 25 electron barriers that were calculated at 0.6 eV or less, with 1.5 eV or more for holes, were 0.5 eV too low on average. About a fifth of the library was added after this comparison: most of its magnets, ordered alloys and semimetals, every crystal of over 24 atoms, and those with Pr, Nd or a noble gas. Eleven electron barriers with those metals, seven of them Cr's, were then 0.77 eV off, or 0.43 without Cr on BN, which was 2.2 eV too low. Three more were stopped unfinished.", "properties": {"electron barrier": {"bar": "missed, with an error in a change of substrate of 0.63 eV, against a bar of 0.40 and 1.31 for predicting no change", "least_change_taken_as_resolved": "0.65 eV"}, "hole barrier": {"bar": "missed, with an error in a change of substrate of 0.80 eV, against a bar of 0.40 and 1.71 for predicting no change", "least_change_taken_as_resolved": "0.8 eV"}}, "failed": {"a barrier's change between two metals on one substrate": "an error of 0.44 eV, against a bar of 0.40 and 0.38 for predicting no change", "work of separation": "an error in a change of 1.04 J/m², against a bar of 0.45 and 0.54 for predicting no change"}}, "warnings": ["Nothing tests how far the two crystals would react in time, or whether this interface could be grown. Other faces, endings or oxygen contents can give very different values."], "caution": "Some of these results are doubtful; see the notes after them.", "substrate": {"formula": "IrF3", "space_group": "R-3c", "lattice_lengths_A": [4.888, 4.888, 13.604], "face": "(11-20)", "cells_in_the_ending": 1, "outer_planes_before_relaxing": "F₃, Ir₂ at 0.9 Å, F₃ at 1.7 Å, F₃ at 2.5 Å", "on_the_relaxed_bare_face": "each element's outermost atom lies at a depth of 0.0 Å for F and 1.7 Å for Ir", "hse06_gap_eV": 3.23, "r2scan_rvv10_gap_without_spin_orbit_coupling_eV": 1.74, "spin_orbit_coupling_included": true, "bare_ionisation_energy_eV": 8.22, "bare_electron_affinity_eV": 4.99}, "film": {"formula": "NbN", "space_group": "P-6m2", "lattice_lengths_A": [2.948, 2.948, 2.873], "face": "(10-10)", "cells_in_the_ending": 1, "outer_planes_before_relaxing": "N, Nb at 0.9 Å, N at 2.6 Å", "on_the_relaxed_bare_face": "each element's outermost atom lies at a depth of 0.0 Å for N and 0.6 Å for Nb", "note": "The lattice lengths are the unstrained crystal's, and the bare levels the strained film's.", "bare_work_function_eV": 5.49}, "fit": "9 cells of NbN(10-10) on 2 of IrF₃(11-20), with [0001] along [1-100], in 76.8 Å² and 218 atoms; the film is strained by +2.5% and −1.8% in the plane and −0.3% along its normal", "values": {"electron_barrier_eV": 2.31, "hole_barrier_eV": 0.92, "work_of_separation_J_per_m2": 2.04, "shortest_distance_across_A": 2.07, "interface_dipole_eV": -1.81}, "standard_errors": {}, "definitions": {"electron_barrier_eV": "The substrate's conduction edge less the Fermi level.", "hole_barrier_eV": "The Fermi level less the substrate's valence edge.", "work_of_separation_J_per_m2": "The energy to part the interface into two relaxed slabs, with the film still strained.", "shortest_distance_across_A": "The shortest distance between an atom of the substrate and one of the film.", "interface_dipole_eV": "How far joining raises the film's levels against the substrate's, from where a common vacuum level puts them."}, "search": ["the learned potential PET-MAD, with D3's dispersion, relaxed 30 placings of 3 pairs of endings, and has a work of separation of 2.01 J/m² for this one", "IrF₃ ends, before relaxing and in one cell of its face, in F₃, Ir₂ at 0.9 Å, F₃ at 1.7 Å, F₃ at 2.5 Å", "NbN ends, before relaxing and in one cell of its face, in N, Nb at 0.9 Å, N at 2.6 Å"], "other_endings": ["in the same DFT with IrF₃ ending in F, F₂ at 0.8 Å, Ir₂ at 1.7 Å, F₃ at 2.5 Å (the cut goes through a plane of F₃, and leaves it partly filled, with F), which ranks 0.32 J/m² behind: electron barrier 2.42 eV, hole barrier 0.81 eV, dipole −1.92 eV and work of separation 1.54 J/m², with a bare ionisation energy of 8.23 eV for IrF₃ and N–Ir nearest across (its joined cell's furthest atom, of F, moved 2.39 Å; less sure, for a field in a slab, states deep in a bare slab's gap, a rearranged joined cell and a rearranged bare slab)", "in the same DFT with IrF₃ ending in F₂, F at 0.8 Å, Ir₂ at 1.7 Å, F₃ at 2.5 Å (the cut goes through a plane of F₃, and leaves it partly filled, with F₂), which ranks 1.37 J/m² behind: electron barrier 1.58 eV, hole barrier 1.65 eV, dipole −1.07 eV and work of separation 0.58 J/m², with a bare ionisation energy of 8.22 eV for IrF₃ and Nb–F nearest across (its joined cell's furthest atom, of F, moved 1.54 Å; less sure, for a rearranged joined cell and a rearranged bare slab)"], "bonding": "shortest distance across 2.07 Å (N–Ir, the film's atom first); contacts within 1.17 times their covalent radii and 0.7 Å of both atoms' shortest: N–Ir 5.2 per nm² at 2.07–2.20 Å, Nb–F 7.8 per nm² at 2.11–2.21 Å", "structure": {"cell_A": [[-4.474, 7.188, 0.0], [-6.208, -7.188, 0.0], [0.0, 0.0, 44.8]], "symbols": "F F F Ir Ir F F F F F F Ir Ir F F F F F F Ir Ir F F F F F F Ir Ir F F F F F F Ir Ir F F F F F F Ir Ir F F F F F F Ir Ir F F F F F F Ir Ir F F F F F F Ir Ir F F F F F F Ir Ir F F F F F F Ir Ir F F F F F F Ir Ir F F F F F F Ir Ir F F F F F F Ir Ir F F F F F F Ir Ir F F F F F F Ir Ir F F F Nb N Nb N Nb N Nb N Nb N Nb N Nb N Nb N Nb N Nb N Nb N Nb N Nb N Nb N Nb N Nb N Nb N Nb N Nb N Nb N Nb N Nb N Nb N Nb N Nb N Nb N Nb N Nb N Nb N Nb N Nb N Nb N Nb N Nb N Nb N Nb N Nb N Nb N Nb N Nb N Nb N Nb N Nb N Nb N Nb N", "substrate_atoms": 128, "positions_from_the_learned_potential_A": [[-8.24, -1.78, 6.95], [-7.16, -4.38, 6.7], [-3.94, 0.85, 6.7], [-8.01, 0.03, 7.85], [-8.45, -3.59, 7.85], [-3.96, 4.28, 8.73], [-6.3, -0.69, 8.73], [-2.44, 1.81, 8.74], [-5.98, -5.39, 9.46], [-8.9, -0.6, 9.51], [-7.56, -2.99, 9.52], [-5.8, -3.59, 10.34], [-5.32, -0.0, 10.33], [-1.71, 0.61, 11.15], [-3.2, 2.99, 11.15], [-5.56, -1.8, 11.21], [-8.23, -1.8, 11.94], [-6.73, -4.24, 12.0], [-4.38, 0.65, 11.99], [-8.01, -0.0, 12.81], [-2.24, 3.59, 12.81], [-3.97, 4.23, 13.6], [-6.28, -0.64, 13.6], [-2.45, 1.8, 13.68], [-5.99, -5.39, 14.39], [-8.95, -0.64, 14.46], [-7.51, -2.96, 14.46], [-5.77, -3.59, 15.25], [-5.34, -0.0, 15.25], [-1.73, 0.64, 16.04], [-3.18, 2.96, 16.04], [-5.56, -1.8, 16.12], [-8.23, -1.8, 16.83], [-6.71, -4.23, 16.91], [-4.4, 0.64, 16.91], [-8.01, -0.0, 17.7], [-2.24, 3.59, 17.7], [-3.97, 4.23, 18.49], [-6.28, -0.64, 18.49], [-2.45, 1.8, 18.56], [-5.99, -5.39, 19.28], [-8.95, -0.64, 19.35], [-7.51, -2.96, 19.35], [-5.77, -3.59, 20.14], [-5.34, -0.0, 20.14], [-1.74, 0.58, 21.02], [-3.19, 2.92, 20.88], [-5.55, -1.8, 21.0], [-8.23, -1.8, 21.63], [-6.73, -4.19, 21.79], [-4.38, 0.65, 21.79], [-7.96, -0.01, 22.52], [-2.29, 3.6, 22.51], [-4.1, 4.04, 23.25], [-6.14, -0.44, 23.25], [-2.51, 1.85, 23.46], [-5.99, -5.39, 24.03], [-8.89, -0.72, 24.11], [-7.56, -2.88, 24.11], [-4.69, 3.63, 25.2], [-5.55, -0.04, 25.2], [-1.43, 0.91, 25.72], [-2.83, 3.26, 25.71], [-4.15, 5.47, 25.75], [-2.9, -1.78, 6.95], [-6.29, 2.8, 6.7], [-9.28, 0.85, 6.7], [-2.67, 0.03, 7.85], [-3.1, -3.59, 7.85], [-4.83, -2.91, 8.73], [-0.96, -0.69, 8.73], [-7.78, 1.81, 8.74], [-5.12, 1.8, 9.46], [-3.56, -0.6, 9.51], [-6.69, 4.2, 9.52], [-4.93, 3.6, 10.34], [-10.66, -0.0, 10.33], [-7.05, 0.61, 11.15], [-4.06, -4.2, 11.15], [-4.69, 5.39, 11.21], [-2.89, -1.8, 11.94], [-5.86, 2.95, 12.0], [-9.72, 0.65, 11.99], [-2.67, -0.0, 12.81], [-7.58, 3.59, 12.81], [-4.84, -2.96, 13.6], [-0.94, -0.64, 13.6], [-7.79, 1.8, 13.68], [-5.12, 1.8, 14.39], [-3.61, -0.64, 14.46], [-6.64, 4.23, 14.46], [-4.91, 3.59, 15.25], [-4.47, 7.19, 15.25], [-7.07, 0.64, 16.04], [-4.04, -4.23, 16.04], [-4.69, 5.39, 16.12], [-2.89, -1.8, 16.83], [-5.85, 2.96, 16.91], [-9.74, 0.64, 16.91], [-2.67, -0.0, 17.7], [-7.58, 3.59, 17.7], [-4.84, -2.96, 18.49], [-0.94, -0.64, 18.49], [-7.79, 1.8, 18.56], [-5.12, 1.8, 19.28], [-3.61, -0.64, 19.35], [-6.64, 4.23, 19.35], [-4.91, 3.59, 20.14], [-4.47, 7.19, 20.14], [-7.06, 0.68, 20.88], [-4.03, -4.17, 21.01], [-4.69, 5.39, 21.0], [-2.89, -1.8, 21.88], [-5.87, 2.95, 21.8], [-9.72, 0.6, 21.79], [-2.69, 0.01, 22.7], [-7.56, 3.58, 22.7], [-4.87, -3.02, 23.44], [-0.9, -0.56, 23.44], [-7.74, 1.74, 23.46], [-5.12, 1.79, 24.54], [-3.67, -0.48, 24.48], [-6.58, 4.07, 24.48], [-5.99, -3.71, 25.03], [-10.47, 0.12, 25.03], [-7.42, 0.34, 25.71], [-4.34, -4.51, 25.72], [-6.1, -1.88, 25.75], [-5.12, 1.8, 38.1], [-3.1, 1.4, 37.29], [-3.84, 2.59, 35.6], [-1.81, 2.19, 34.75], [-5.13, 1.79, 33.04], [-3.09, 1.4, 32.2], [-3.83, 2.59, 30.49], [-1.79, 2.21, 29.6], [-2.54, 3.41, 27.8], [-3.17, 1.36, 27.4], [-7.69, 0.2, 38.1], [-5.66, -0.2, 37.29], [-6.41, 1.0, 35.6], [-4.38, 0.6, 34.75], [-7.69, 0.2, 33.04], [-5.66, -0.2, 32.2], [-6.42, 0.99, 30.49], [-4.39, 0.59, 29.7], [-5.13, 1.79, 27.97], [-5.55, -0.12, 27.26], [-4.05, 5.79, 38.1], [-8.23, -1.8, 37.29], [-8.97, -0.6, 35.6], [-6.95, -1.0, 34.75], [-4.05, 5.79, 33.04], [-8.23, -1.8, 32.2], [-8.98, -0.6, 30.47], [-6.94, -1.0, 29.64], [-7.72, 0.18, 27.79], [-8.23, -1.8, 27.36], [-3.63, -0.6, 38.1], [-1.6, -1.0, 37.29], [-2.35, 0.2, 35.6], [-0.32, -0.2, 34.75], [-3.64, -0.6, 33.04], [-1.6, -1.0, 32.2], [-2.34, 0.21, 30.49], [-0.31, -0.2, 29.63], [-1.13, 0.97, 27.81], [-1.64, -1.05, 27.38], [-6.2, -2.2, 38.1], [-4.17, -2.6, 37.29], [-4.92, -1.4, 35.6], [-2.89, -1.8, 34.75], [-6.2, -2.2, 33.04], [-4.17, -2.6, 32.2], [-4.92, -1.41, 30.51], [-2.89, -1.8, 29.72], [-3.58, -0.6, 27.95], [-4.14, -2.55, 27.39], [-2.56, 3.39, 38.1], [-6.74, -4.2, 37.29], [-7.48, -3.0, 35.6], [-5.46, -3.4, 34.75], [-2.56, 3.39, 33.04], [-6.74, -4.2, 32.2], [-7.48, -3.0, 30.47], [-5.46, -3.41, 29.63], [-6.18, -2.18, 27.93], [-6.68, -4.14, 27.02], [-6.61, 4.19, 38.1], [-4.59, 3.79, 37.29], [-5.33, 4.99, 35.6], [-3.3, 4.59, 34.75], [-6.62, 4.19, 33.04], [-4.59, 3.79, 32.2], [-5.33, 4.99, 30.51], [-3.31, 4.58, 29.64], [-4.07, 5.77, 27.94], [-4.7, 3.71, 27.26], [-4.71, -4.59, 38.1], [-7.15, 2.19, 37.29], [-3.43, -3.8, 35.6], [-5.87, 2.99, 34.75], [-4.71, -4.6, 33.04], [-7.15, 2.19, 32.2], [-3.44, -3.81, 30.49], [-5.86, 3.0, 29.7], [-6.67, 4.19, 27.95], [-7.08, 2.23, 27.4], [-1.07, 1.0, 38.1], [-9.72, 0.6, 37.29], [-5.99, -5.39, 35.6], [-8.44, 1.4, 34.75], [-1.07, 1.0, 33.04], [-9.72, 0.6, 32.2], [-5.99, -5.4, 30.46], [-8.46, 1.38, 29.6], [-4.65, -4.57, 27.81], [-9.78, 0.54, 27.02]], "relaxed_positions_A": [[-8.24, -1.78, 6.95], [-7.16, -4.38, 6.7], [-3.94, 0.85, 6.7], [-8.01, 0.03, 7.85], [-8.45, -3.59, 7.85], [-3.96, 4.28, 8.73], [-6.3, -0.69, 8.73], [-2.44, 1.81, 8.74], [-5.98, -5.39, 9.46], [-8.9, -0.6, 9.51], [-7.56, -2.99, 9.52], [-5.8, -3.59, 10.34], [-5.32, -0.0, 10.33], [-1.71, 0.61, 11.15], [-3.2, 2.99, 11.15], [-5.56, -1.8, 11.21], [-8.23, -1.8, 11.94], [-6.73, -4.24, 12.0], [-4.38, 0.65, 11.99], [-8.01, 0.0, 12.81], [-2.24, 3.59, 12.81], [-3.97, 4.23, 13.6], [-6.28, -0.64, 13.6], [-2.45, 1.8, 13.68], [-5.99, -5.39, 14.39], [-8.95, -0.64, 14.46], [-7.51, -2.96, 14.46], [-5.77, -3.59, 15.25], [-5.34, 0.0, 15.25], [-1.73, 0.64, 16.04], [-3.18, 2.96, 16.04], [-5.56, -1.8, 16.12], [-8.23, -1.8, 16.83], [-6.71, -4.23, 16.91], [-4.4, 0.64, 16.91], [-8.01, 0.0, 17.7], [-2.24, 3.59, 17.7], [-3.97, 4.23, 18.49], [-6.28, -0.64, 18.49], [-2.45, 1.8, 18.56], [-5.99, -5.39, 19.28], [-8.95, -0.64, 19.35], [-7.51, -2.96, 19.35], [-5.77, -3.59, 20.14], [-5.34, 0.0, 20.14], [-1.74, 0.58, 21.0], [-3.19, 2.9, 20.87], [-5.55, -1.8, 21.01], [-8.23, -1.8, 21.62], [-6.73, -4.2, 21.79], [-4.37, 0.66, 21.79], [-7.96, -0.01, 22.5], [-2.29, 3.6, 22.5], [-4.11, 4.04, 23.24], [-6.14, -0.45, 23.24], [-2.51, 1.85, 23.45], [-5.99, -5.39, 24.03], [-8.91, -0.75, 24.06], [-7.54, -2.84, 24.06], [-4.69, 3.63, 25.19], [-5.57, -0.04, 25.19], [-1.4, 0.94, 25.72], [-2.81, 3.28, 25.68], [-4.11, 5.46, 25.73], [-2.9, -1.78, 6.95], [-6.29, 2.8, 6.7], [-9.28, 0.85, 6.7], [-2.67, 0.03, 7.85], [-3.1, -3.59, 7.85], [-4.83, -2.91, 8.73], [-0.96, -0.69, 8.73], [-7.78, 1.81, 8.74], [-5.12, 1.8, 9.46], [-3.56, -0.6, 9.51], [-6.69, 4.2, 9.52], [-4.93, 3.6, 10.34], [-10.66, -0.0, 10.33], [-7.05, 0.61, 11.15], [-4.06, -4.2, 11.15], [-4.69, 5.39, 11.21], [-2.89, -1.8, 11.94], [-5.86, 2.95, 12.0], [-9.72, 0.65, 11.99], [-2.67, 0.0, 12.81], [-7.58, 3.59, 12.81], [-4.84, -2.96, 13.6], [-0.94, -0.64, 13.6], [-7.79, 1.8, 13.68], [-5.12, 1.8, 14.39], [-3.61, -0.64, 14.46], [-6.64, 4.23, 14.46], [-4.91, 3.59, 15.25], [-4.47, 7.19, 15.25], [-7.07, 0.64, 16.04], [-4.04, -4.23, 16.04], [-4.69, 5.39, 16.12], [-2.89, -1.8, 16.83], [-5.85, 2.96, 16.91], [-9.74, 0.64, 16.91], [-2.67, 0.0, 17.7], [-7.58, 3.59, 17.7], [-4.84, -2.96, 18.49], [-0.94, -0.64, 18.49], [-7.79, 1.8, 18.56], [-5.12, 1.8, 19.28], [-3.61, -0.64, 19.35], [-6.64, 4.23, 19.35], [-4.91, 3.59, 20.14], [-4.47, 7.19, 20.14], [-7.06, 0.69, 20.87], [-4.04, -4.17, 21.01], [-4.69, 5.39, 21.01], [-2.89, -1.8, 21.87], [-5.87, 2.94, 21.79], [-9.73, 0.61, 21.79], [-2.69, 0.01, 22.69], [-7.56, 3.58, 22.69], [-4.88, -3.03, 23.41], [-0.89, -0.56, 23.41], [-7.74, 1.74, 23.45], [-5.12, 1.8, 24.52], [-3.67, -0.49, 24.45], [-6.59, 4.08, 24.46], [-6.01, -3.7, 25.01], [-10.45, 0.11, 25.01], [-7.45, 0.31, 25.68], [-4.38, -4.53, 25.72], [-6.15, -1.87, 25.73], [-5.12, 1.8, 38.08], [-3.1, 1.4, 37.27], [-3.84, 2.59, 35.58], [-1.81, 2.19, 34.73], [-5.13, 1.79, 33.02], [-3.09, 1.4, 32.18], [-3.83, 2.6, 30.48], [-1.78, 2.21, 29.59], [-2.54, 3.4, 27.79], [-3.16, 1.37, 27.41], [-7.69, 0.2, 38.08], [-5.66, -0.2, 37.27], [-6.41, 1.0, 35.58], [-4.38, 0.6, 34.73], [-7.69, 0.2, 33.02], [-5.66, -0.2, 32.18], [-6.42, 0.99, 30.48], [-4.39, 0.59, 29.69], [-5.13, 1.8, 27.97], [-5.57, -0.12, 27.26], [-4.05, 5.79, 38.08], [-8.23, -1.8, 37.27], [-8.98, -0.6, 35.58], [-6.95, -1.0, 34.73], [-4.05, 5.79, 33.02], [-8.23, -1.8, 32.18], [-8.97, -0.6, 30.46], [-6.94, -1.0, 29.63], [-7.71, 0.19, 27.79], [-8.23, -1.8, 27.37], [-3.63, -0.6, 38.08], [-1.6, -1.0, 37.27], [-2.35, 0.2, 35.58], [-0.32, -0.2, 34.73], [-3.64, -0.6, 33.02], [-1.6, -1.0, 32.18], [-2.34, 0.21, 30.48], [-0.3, -0.2, 29.63], [-1.12, 0.97, 27.81], [-1.64, -1.04, 27.39], [-6.2, -2.2, 38.08], [-4.17, -2.6, 37.27], [-4.92, -1.4, 35.58], [-2.89, -1.8, 34.73], [-6.2, -2.2, 33.02], [-4.17, -2.6, 32.18], [-4.92, -1.41, 30.49], [-2.89, -1.8, 29.7], [-3.59, -0.59, 27.95], [-4.14, -2.56, 27.39], [-2.56, 3.39, 38.08], [-6.74, -4.19, 37.27], [-7.48, -3.0, 35.58], [-5.46, -3.4, 34.73], [-2.56, 3.39, 33.02], [-6.74, -4.19, 32.18], [-7.48, -3.0, 30.46], [-5.47, -3.4, 29.63], [-6.19, -2.19, 27.91], [-6.69, -4.13, 27.06], [-6.62, 4.19, 38.08], [-4.59, 3.79, 37.27], [-5.33, 4.99, 35.58], [-3.31, 4.59, 34.73], [-6.62, 4.19, 33.02], [-4.59, 3.79, 32.18], [-5.33, 5.0, 30.49], [-3.31, 4.59, 29.63], [-4.06, 5.78, 27.91], [-4.68, 3.71, 27.26], [-4.71, -4.59, 38.08], [-7.15, 2.19, 37.27], [-3.43, -3.8, 35.58], [-5.87, 2.99, 34.73], [-4.71, -4.59, 33.02], [-7.15, 2.19, 32.18], [-3.44, -3.81, 30.48], [-5.86, 3.0, 29.69], [-6.66, 4.18, 27.95], [-7.09, 2.22, 27.41], [-1.07, 1.0, 38.08], [-9.72, 0.6, 37.27], [-5.99, -5.39, 35.58], [-8.44, 1.4, 34.73], [-1.07, 1.0, 33.02], [-9.72, 0.6, 32.18], [-5.99, -5.39, 30.44], [-8.47, 1.38, 29.59], [-4.66, -4.57, 27.81], [-9.77, 0.53, 27.06]], "largest_force_eV_per_A": 0.076}, "notes_on_the_results": {"known_limit": "Against measurements of liquid metals on crystals with a gap, this method's works of separation did worse than predicting no change. They are those of ideal, clean faces, and can be many times the measured ones, above all on diamond, SiC and nitrides. Our DFT code often warns that a k-mesh, which is shifted off Γ, lacks the crystal's symmetry. For 107 bulk crystals with that warning, the HSE06 gaps were within 0.1 eV of VASP's. Its effect on the slabs is untested. ", "warnings": ["The slab of IrF₃ carries a field, by which its levels are put 0.23 eV higher at the interface than in its middle. The values are less sure for that.", "Alone, the slab of IrF₃ has states deep in its gap, as a face that isn't fully reconstructed does. Its bare levels, the dipole and the work may therefore be far from a real surface's, and so may the line-up where the crystals hardly bond.", "Alone, the slab of IrF₃ has rearranged, moving an atom of F by 1.6 Å. Its bare levels are that slab's, and the work is measured against it."]}, "run_times": ["structure search with the learned potential PET-MAD and D3 (218 atoms): 633 s on 16 vCPUs (Intel Xeon).", "r²SCAN+rVV10 potentials and edges of a bulk crystal in our DFT code (8 atoms): 5 s on 16 vCPUs (AMD EPYC).", "HSE06 band edges of a bulk crystal in our DFT code (8 atoms): 9 s on 16 vCPUs (AMD EPYC).", "r²SCAN+rVV10 relaxation of a slab in our DFT code, 7 runs (90 to 218 atoms): 53 to 3,306 s each on 16 vCPUs (Intel Xeon).", "r²SCAN+rVV10 single point of a slab in our DFT code, 3 runs (218 atoms): 318 to 438 s each on 60 vCPUs (Intel Xeon).", "r²SCAN+rVV10 single point of a slab in our DFT code, 4 runs (90 to 128 atoms): 32 to 207 s each on 16 vCPUs (Intel Xeon)."]}